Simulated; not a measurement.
{"series": "Paramagnetic pairs with a vacancy of O in bixbyite Y₂O₃, at the charge 0", "what_changes": "its partner (a small v is a vacancy)", "about": "These values are gathered from the members' own records, and the series may have further members that aren't given here. A pair of members is compared in the methods that have both. The methods disagree on it if two put it in opposite orders, each by more than any stated margin, and it's otherwise too close to tell if one is within that margin. Signs are counted likewise. A percentage is null where the mean size is within the margin. Agreement between methods doesn't show that they're right.", "quantities": [{"quantity": "the principal hyperfine coupling of ¹⁷O, for the shell and along the axis where it's largest in HSE06, in MHz", "methods_and_checks": ["These are calculated by DFT in VASP, in HSE06, a dielectric-dependent PBE0, r²SCAN and PBEsol, all at HSE06's static structure, with no spin–orbit coupling. Even in the hybrids, a small isotropic part can be off by tens of per cent or more for that reason, as each record's tests on radicals show. Each cell has one k-point. For the same spin density a coupling goes as 1/S. Against measured couplings, HSE06's median error in size was 7% for nuclei other than transition-metal guests' own, which passed our check, and 39% for those, which missed it: d³ and d⁵ ions were too small, and the d⁷ and d⁸ ions of Co, Ni and Cu too large."], "members": [{"member": "Ca_Y, S = 1/2", "note": "on site 1 of Y's 2 kinds (6 O at a mean 2.28 Å in the crystal)", "HSE06": -17.2, "DD-PBE0": -17.5, "r²SCAN": -20.0, "PBEsol": -16.6}, {"member": "F_O, S = 1/2", "HSE06": -15.4, "DD-PBE0": -16.0, "r²SCAN": -17.8, "PBEsol": -11.1}, {"member": "Ge_Y, S = 1/2", "note": "on site 2 of Y's 2 kinds (6 O at a mean 2.28 Å in the crystal); never the lowest charge", "HSE06": -42.1, "DD-PBE0": -42.6, "r²SCAN": -46.9, "PBEsol": -35.3}, {"member": "Hf_Y, S = 1/2", "note": "on site 2 of Y's 2 kinds (6 O at a mean 2.28 Å in the crystal)", "HSE06": -19.3, "DD-PBE0": -19.8, "r²SCAN": -21.2, "PBEsol": -15.9}, {"member": "N_O, S = 1/2", "HSE06": -19.2, "DD-PBE0": -19.5, "r²SCAN": -22.1, "PBEsol": -18.5}, {"member": "Si_Y, S = 1/2", "note": "on site 2 of Y's 2 kinds (6 O at a mean 2.28 Å in the crystal); never the lowest charge", "HSE06": -21.1, "DD-PBE0": -21.5, "r²SCAN": -25.8, "PBEsol": -15.7}, {"member": "Zr_Y, S = 1/2", "note": "on site 2 of Y's 2 kinds (6 O at a mean 2.28 Å in the crystal); a small coupling of Zr is rough", "HSE06": -12.9, "DD-PBE0": -13.5, "r²SCAN": -14.8, "PBEsol": -9.28}, {"member": "v_Y, S = 1/2", "note": "on site 2 of Y's 2 kinds (6 O at a mean 2.28 Å in the crystal); never the lowest charge", "HSE06": -298.0, "DD-PBE0": -302.0, "r²SCAN": -319.0, "PBEsol": -201.0}], "agreement": {"margin": 1.0, "all methods": {"on_each_member's_sign": {"agree": 8, "disagree": 0}, "on_each_pair's_order": {"agree": 23, "disagree": 1, "too_close_to_tell": 4}}, "DD-PBE0 against HSE06": {"on_each_member's_sign": {"agree": 8, "disagree": 0}, "on_each_pair's_order": {"agree": 27, "disagree": 0, "too_close_to_tell": 1}, "mean_difference": -0.9, "mean_absolute_difference_as_percent_of_the_mean_size": 1.6, "mean_absolute_difference_in_changes_between_members_as_percent_of_their_mean_size": 1.3}, "r²SCAN against HSE06": {"on_each_member's_sign": {"agree": 8, "disagree": 0}, "on_each_pair's_order": {"agree": 27, "disagree": 0, "too_close_to_tell": 1}, "mean_difference": -5.3, "mean_absolute_difference_as_percent_of_the_mean_size": 9.5, "mean_absolute_difference_in_changes_between_members_as_percent_of_their_mean_size": 7.2}, "PBEsol against HSE06": {"on_each_member's_sign": {"agree": 8, "disagree": 0}, "on_each_pair's_order": {"agree": 23, "disagree": 1, "too_close_to_tell": 4}, "mean_difference": 15.2, "mean_absolute_difference_as_percent_of_the_mean_size": 27.4, "mean_absolute_difference_in_changes_between_members_as_percent_of_their_mean_size": 33.3}}}, {"quantity": "the principal hyperfine coupling of ⁸⁹Y, for the shell and along the axis where it's largest in HSE06, in MHz", "methods_and_checks": ["These are calculated by DFT in VASP, in HSE06, a dielectric-dependent PBE0, r²SCAN and PBEsol, all at HSE06's static structure, with no spin–orbit coupling. Even in the hybrids, a small isotropic part can be off by tens of per cent or more for that reason, as each record's tests on radicals show. Each cell has one k-point. For the same spin density a coupling goes as 1/S. Against measured couplings, HSE06's median error in size was 7% for nuclei other than transition-metal guests' own, which passed our check, and 39% for those, which missed it: d³ and d⁵ ions were too small, and the d⁷ and d⁸ ions of Co, Ni and Cu too large."], "members": [{"member": "Ca_Y, S = 1/2", "note": "on site 1 of Y's 2 kinds (6 O at a mean 2.28 Å in the crystal)", "HSE06": -82.0, "DD-PBE0": -82.4, "r²SCAN": -88.3, "PBEsol": -82.6}, {"member": "F_O, S = 1/2", "HSE06": -47.7, "DD-PBE0": -48.3, "r²SCAN": -58.0, "PBEsol": -33.6}, {"member": "Ge_Y, S = 1/2", "note": "on site 2 of Y's 2 kinds (6 O at a mean 2.28 Å in the crystal); never the lowest charge", "HSE06": -64.2, "DD-PBE0": -64.5, "r²SCAN": -68.2, "PBEsol": -65.7}, {"member": "Hf_Y, S = 1/2", "note": "on site 2 of Y's 2 kinds (6 O at a mean 2.28 Å in the crystal)", "HSE06": -69.8, "DD-PBE0": -70.0, "r²SCAN": -67.8, "PBEsol": -67.7}, {"member": "N_O, S = 1/2", "HSE06": -84.7, "DD-PBE0": -85.0, "r²SCAN": -90.8, "PBEsol": -85.2}, {"member": "Si_Y, S = 1/2", "note": "on site 2 of Y's 2 kinds (6 O at a mean 2.28 Å in the crystal); never the lowest charge", "HSE06": -24.1, "DD-PBE0": -23.9, "r²SCAN": -27.9, "PBEsol": -29.3}, {"member": "Zr_Y, S = 1/2", "note": "on site 2 of Y's 2 kinds (6 O at a mean 2.28 Å in the crystal); a small coupling of Zr is rough", "HSE06": -69.6, "DD-PBE0": -69.2, "r²SCAN": -79.7, "PBEsol": -62.3}, {"member": "v_Y, S = 1/2", "note": "on site 2 of Y's 2 kinds (6 O at a mean 2.28 Å in the crystal); never the lowest charge", "HSE06": 7.96, "DD-PBE0": 8.02, "r²SCAN": 8.42, "PBEsol": 6.43}], "agreement": {"margin": 1.0, "all methods": {"on_each_member's_sign": {"agree": 8, "disagree": 0}, "on_each_pair's_order": {"agree": 25, "disagree": 2, "too_close_to_tell": 1}}, "DD-PBE0 against HSE06": {"on_each_member's_sign": {"agree": 8, "disagree": 0}, "on_each_pair's_order": {"agree": 27, "disagree": 0, "too_close_to_tell": 1}, "mean_difference": -0.143, "mean_absolute_difference_as_percent_of_the_mean_size": 0.5, "mean_absolute_difference_in_changes_between_members_as_percent_of_their_mean_size": 1.1}, "r²SCAN against HSE06": {"on_each_member's_sign": {"agree": 8, "disagree": 0}, "on_each_pair's_order": {"agree": 26, "disagree": 0, "too_close_to_tell": 2}, "mean_difference": -4.77, "mean_absolute_difference_as_percent_of_the_mean_size": 9.6, "mean_absolute_difference_in_changes_between_members_as_percent_of_their_mean_size": 14.7}, "PBEsol against HSE06": {"on_each_member's_sign": {"agree": 8, "disagree": 0}, "on_each_pair's_order": {"agree": 26, "disagree": 1, "too_close_to_tell": 1}, "mean_difference": 1.77, "mean_absolute_difference_as_percent_of_the_mean_size": 7.3, "mean_absolute_difference_in_changes_between_members_as_percent_of_their_mean_size": 18.8}}}]}